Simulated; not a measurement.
{"material": "Cc Cu₂SiS₃(010) on Fd-3m Si(100)", "family": "junctions of semiconductors and insulators", "design": {"substrate": "Si", "film": "Cu2SiS3", "fit": 1}, "method": "One abrupt interface between two stoichiometric slabs in vacuum, at 0 K, with the film strained to the substrate. Indices are on the axes of each space group's standard setting. Each crystal was relaxed beforehand in r²SCAN+rVV10 in VASP. The learned potential PET-MAD ranked its faces and endings, and with D3 chose the arrangement, and but for magnetic metals and some other magnets set the film's thinning and inner displacements and each slab's far face, which DFT holds as they are. r²SCAN+rVV10 in our DFT code (PAW, 480 eV, dipole correction) relaxed up to 6 Å on each side of the interface, and the same atoms of each slab alone, for up to three pairs of endings. The values are those of the pair with the highest work of separation less the cost of its two cuts, which is the potential's less what the bare slabs gain in DFT. Band edges are those of the unstrained bulk crystals in HSE06, plus any spin–orbit shift from r²SCAN in VASP, lined up by the atoms' potentials in each slab's middle, and followed to the interface along any field there.", "check_against_measurements": {"summary": "The valence offsets were compared with published measurements on 103 pairs, whatever face was measured, and the conduction offsets on 40, many of them derived from measured gaps. They were 0.91 and 0.93 eV off (root mean square). Half of the valence offsets were within 0.38 eV, but 19 missed by over 1 eV, and the worst by 3.9 eV. Sorted afterwards, those with a face that is said to be made neutral by a partly filled plane, or with a warning of a field, did no better than predicting no change, and those with a gap of over 6 eV were about 1.2 eV off. The work and the dipole are unchecked. About a fifth of the library was added after this comparison: most of its magnets, ordered alloys and semimetals, every crystal of over 24 atoms, and those with Pr, Nd or a noble gas.", "properties": {"valence offset": {"bar": "missed, with a mean error in a change of 0.92 eV, against a bar of 0.35 and 1.76 for predicting no change", "least_change_taken_as_resolved": "0.95 eV"}, "conduction offset": {"bar": "missed, with a mean error in a change of 0.70 eV, against a bar of 0.35 and 1.42 for predicting no change", "least_change_taken_as_resolved": "0.95 eV"}}}, "known_limit": "Our DFT code often warns that a k-mesh, which is shifted off Γ, lacks the crystal's symmetry. For 107 bulk crystals with that warning, the HSE06 gaps were within 0.1 eV of VASP's. Its effect on the slabs is untested.", "warnings": ["Nothing tests how far the two crystals would react in time, or whether this interface could be grown. Other faces, endings or oxygen contents can give very different values."], "substrate": {"formula": "Si", "space_group": "Fd-3m", "lattice_lengths_A": [5.431, 5.431, 5.431], "face": "(100)", "cells_in_the_ending": 1, "outer_planes_before_relaxing": "Si, Si at 1.4 Å, Si at 2.7 Å", "hse06_gap_eV": 1.12, "r2scan_rvv10_gap_without_spin_orbit_coupling_eV": 0.72, "spin_orbit_coupling_included": false, "bare_ionisation_energy_eV": 5.31, "bare_electron_affinity_eV": 4.19}, "film": {"formula": "Cu2SiS3", "space_group": "Cc", "lattice_lengths_A": [6.284, 11.067, 6.266], "face": "(010)", "cells_in_the_ending": 1, "outer_planes_before_relaxing": "CuSiS₂, Cu₂S₂ at 1.9 Å", "on_the_relaxed_bare_face": "each element's outermost atom lies at a depth of 0.0 Å for S, 0.7 Å for Cu and 0.8 Å for Si", "note": "The lattice lengths are the unstrained crystal's, and the bare levels the strained film's.", "hse06_gap_eV": 2.51, "r2scan_rvv10_gap_without_spin_orbit_coupling_eV": 1.66, "spin_orbit_coupling_included": true, "bare_ionisation_energy_eV": 6.01, "bare_electron_affinity_eV": 3.51}, "fit": "3 cells of Cu₂SiS₃(010) on 8 of Si(100), with [101] along [011], in 118.0 Å² and 296 atoms; the film is strained by +4.5% and +0.6% in the plane and −1.4% along its normal", "values": {"valence_offset_eV": -0.26, "conduction_offset_eV": 1.13, "work_of_separation_J_per_m2": 1.22, "shortest_distance_across_A": 2.17, "interface_dipole_eV": 0.44, "alignment": "straddling (type I), with the lower conduction edge in Si and the higher valence edge in Si"}, "standard_errors": {}, "definitions": {"valence_offset_eV": "The film's valence edge less the substrate's.", "conduction_offset_eV": "The film's conduction edge less the substrate's.", "work_of_separation_J_per_m2": "The energy to part the interface into two relaxed slabs, with the film still strained.", "shortest_distance_across_A": "The shortest distance between an atom of the substrate and one of the film.", "interface_dipole_eV": "How far joining raises the film's levels against the substrate's, from where a common vacuum level puts them."}, "search": ["the learned potential PET-MAD, with D3's dispersion, relaxed 32 placings, and has a work of separation of 1.28 J/m² for this one", "Si ends, before relaxing and in one cell of its face, in Si, Si at 1.4 Å, Si at 2.7 Å", "Cu₂SiS₃ ends, before relaxing and in one cell of its face, in CuSiS₂, Cu₂S₂ at 1.9 Å", "the far face of Si, away from the interface, is capped with hydrogen, which the count of atoms includes"], "other_endings": [], "bonding": "shortest distance across 2.17 Å (S–Si, the film's atom first); contacts within 1.17 times their covalent radii and 0.7 Å of both atoms' shortest: S–Si 4.2 per nm² at 2.17–2.24 Å, Cu–Si 3.4 per nm² at 2.29–2.41 Å, Si–Si 2.5 per nm² at 2.35–2.48 Å", "structure": {"cell_A": [[-7.681, 0.0, 0.0], [-3.84, -15.361, 0.0], [0.0, 0.0, 60.48]], "symbols": "Si Si Si Si Si Si Si Si Si Si Si Si Si Si Si Si Si H H Si Si Si Si Si Si Si Si Si Si Si Si Si Si Si Si Si H H Si Si Si Si Si Si Si Si Si Si Si Si Si Si Si Si Si H H Si Si Si Si Si Si Si Si Si Si Si Si Si Si Si Si Si H H Si Si Si Si Si Si Si Si Si Si Si Si Si Si Si Si Si H H Si Si Si Si Si Si Si Si Si Si Si Si Si Si Si Si Si H H Si Si Si Si Si Si Si Si Si Si Si Si Si Si Si Si Si H H Si Si Si Si Si Si Si Si Si Si Si Si Si Si Si Si Si H H S S Si Cu S Cu Cu S Cu Si S S S S Si Cu S Cu Cu S Cu Si S S S S Si Cu S Cu Cu S Cu Si S S S S Si Cu S Cu Cu S Cu Si S S S S Si Cu S Cu Cu S Cu Si S S S S Si Cu S Cu Cu S Cu Si S S S S Si Cu S Cu Cu S Cu Si S S S S Si Cu S Cu Cu S Cu Si S S S S Si Cu S Cu Cu S Cu Si S S S S Si Cu S Cu Cu S Cu Si S S S S Si Cu S Cu Cu S Cu Si S S S S Si Cu S Cu Cu S Cu Si S S", "substrate_atoms": 152, "positions_from_the_learned_potential_A": [[-5.76, -9.3, 9.11], [-7.68, -9.63, 10.4], [-7.68, -11.54, 11.75], [-5.76, -11.52, 13.11], [-5.76, -9.6, 14.46], [-7.68, -9.6, 15.82], [-7.68, -11.52, 17.18], [-5.76, -11.52, 18.54], [-5.76, -9.6, 19.9], [-7.68, -9.6, 21.25], [-7.68, -11.52, 22.61], [-5.76, -11.52, 23.97], [-5.76, -9.6, 25.33], [-7.71, -9.65, 26.74], [-7.77, -11.55, 28.19], [-5.76, -11.6, 29.44], [-5.2, -9.63, 30.59], [-5.77, -7.83, 8.88], [-5.76, -9.86, 7.73], [-5.76, -5.46, 9.11], [-7.68, -5.79, 10.4], [-7.68, -7.7, 11.75], [-5.76, -7.68, 13.11], [-5.76, -5.76, 14.46], [-7.68, -5.76, 15.82], [-7.68, -7.68, 17.18], [-5.76, -7.68, 18.54], [-5.76, -5.76, 19.9], [-7.68, -5.76, 21.25], [-7.68, -7.68, 22.61], [-5.76, -7.68, 23.97], [-5.76, -5.76, 25.33], [-7.68, -5.78, 26.72], [-7.77, -7.73, 28.11], [-5.78, -7.73, 29.34], [-5.91, -5.87, 30.72], [-5.77, -3.99, 8.88], [-5.76, -6.02, 7.73], [-5.76, -1.62, 9.11], [-7.68, -1.94, 10.4], [-7.68, -3.86, 11.75], [-5.76, -3.84, 13.11], [-5.76, -1.92, 14.46], [-7.68, -1.92, 15.82], [-7.68, -3.84, 17.18], [-5.76, -3.84, 18.54], [-5.76, -1.92, 19.9], [-7.68, -1.92, 21.25], [-7.68, -3.84, 22.61], [-5.76, -3.84, 23.97], [-5.76, -1.92, 25.33], [-7.67, -1.99, 26.6], [-7.55, -3.82, 28.04], [-5.66, -3.84, 29.5], [-5.51, -1.89, 30.87], [-5.77, -0.15, 8.88], [-5.76, -2.18, 7.73], [-9.6, -9.3, 9.11], [-3.84, -9.63, 10.4], [-3.84, -11.54, 11.75], [-9.6, -11.52, 13.11], [-9.6, -9.6, 14.46], [-3.84, -9.6, 15.82], [-3.84, -11.52, 17.18], [-9.6, -11.52, 18.54], [-9.6, -9.6, 19.9], [-3.84, -9.6, 21.25], [-3.84, -11.52, 22.61], [-9.6, -11.52, 23.97], [-9.6, -9.6, 25.33], [-3.83, -9.59, 26.69], [-3.87, -11.56, 28.02], [-9.74, -11.6, 29.58], [-2.75, -9.59, 30.64], [-9.61, -7.83, 8.88], [-9.6, -9.86, 7.73], [-1.92, -5.46, 9.11], [-3.84, -5.79, 10.4], [-3.84, -7.7, 11.75], [-1.92, -7.68, 13.11], [-1.92, -5.76, 14.46], [-3.84, -5.76, 15.82], [-3.84, -7.68, 17.18], [-1.92, -7.68, 18.54], [-1.92, -5.76, 19.9], [-3.84, -5.76, 21.25], [-3.84, -7.68, 22.61], [-9.6, -7.68, 23.97], [-1.92, -5.76, 25.33], [-3.83, -5.69, 26.68], [-3.86, -7.6, 28.0], [-2.04, -7.61, 29.51], [-1.45, -5.62, 30.76], [-1.93, -3.99, 8.88], [-1.92, -6.02, 7.73], [-1.92, -1.62, 9.11], [-3.84, -1.94, 10.4], [-3.84, -3.86, 11.75], [-1.92, -3.84, 13.11], [-1.92, -1.92, 14.46], [-3.84, -1.92, 15.82], [-3.84, -3.84, 17.18], [-1.92, -3.84, 18.54], [-1.92, -1.92, 19.9], [-3.84, -1.92, 21.25], [-3.84, -3.84, 22.61], [-1.92, -3.84, 23.97], [-1.92, -1.92, 25.33], [-3.84, -1.92, 26.71], [-3.73, -3.82, 28.13], [-1.72, -3.69, 29.45], [-1.84, -1.68, 30.82], [-1.93, -0.15, 8.88], [-1.92, -2.18, 7.73], [-5.76, -13.14, 9.11], [-7.68, -13.47, 10.4], [-3.84, -0.02, 11.75], [-5.76, -15.36, 13.11], [-5.76, -13.44, 14.46], [-7.68, -13.44, 15.82], [-3.84, -0.0, 17.18], [-1.92, -0.0, 18.54], [-5.76, -13.44, 19.9], [-7.68, -13.44, 21.25], [-3.84, -0.0, 22.61], [-1.92, -0.0, 23.97], [-5.76, -13.44, 25.33], [-7.7, -13.4, 26.7], [-7.73, -15.32, 28.01], [-1.89, -0.02, 29.2], [-5.26, -13.59, 30.59], [-5.77, -11.67, 8.88], [-5.76, -13.7, 7.73], [-9.6, -13.14, 9.11], [-3.84, -13.47, 10.4], [-7.68, -0.02, 11.75], [-9.6, -15.36, 13.11], [-9.6, -13.44, 14.46], [-3.84, -13.44, 15.82], [0.0, 0.0, 17.18], [-5.76, -0.0, 18.54], [-9.6, -13.44, 19.9], [-3.84, -13.44, 21.25], [-7.68, -0.0, 22.61], [-5.76, -0.0, 23.97], [-9.6, -13.44, 25.33], [-3.84, -13.46, 26.64], [-7.68, -0.08, 27.87], [-5.85, -0.1, 29.31], [-10.52, -13.66, 30.6], [-9.61, -11.67, 8.88], [-9.6, -13.7, 7.73], [-8.09, -12.12, 52.75], [-3.96, -12.08, 52.65], [-9.86, -12.93, 52.02], [-6.05, -12.82, 51.97], [-9.88, -14.66, 50.85], [-0.28, -0.63, 50.82], [-4.08, -0.57, 50.72], [-9.85, -9.5, 50.6], [-9.81, -13.38, 48.96], [-6.16, -13.38, 48.91], [-7.85, -12.11, 48.88], [-4.23, -12.17, 48.81], [-9.98, -9.61, 47.13], [-9.78, -14.67, 47.05], [-4.24, -0.57, 47.05], [-7.91, -10.82, 47.03], [-4.09, -12.06, 45.36], [-6.01, -3.08, 45.29], [-9.84, -13.32, 45.19], [-7.93, -12.06, 45.12], [-4.07, -0.58, 43.46], [-8.08, -10.81, 43.43], [-9.77, -9.55, 43.44], [-9.98, -14.73, 43.35], [-8.06, -12.17, 41.68], [-4.02, -12.11, 41.59], [-10.0, -13.37, 41.59], [-5.99, -13.38, 41.57], [-9.85, -14.62, 39.91], [-0.25, -0.52, 39.84], [-4.08, -0.52, 39.74], [-9.85, -9.5, 39.66], [-9.83, -13.38, 38.0], [-6.16, -13.37, 37.98], [-7.85, -12.11, 37.98], [-4.22, -12.17, 37.89], [-10.01, -9.59, 36.22], [-9.71, -14.68, 36.17], [-4.15, -0.54, 36.12], [-7.97, -10.76, 36.15], [-4.14, -12.11, 34.5], [-5.99, -2.78, 34.74], [-9.88, -13.3, 34.36], [-8.02, -12.04, 34.31], [-3.71, -0.82, 32.01], [-7.97, -11.23, 32.31], [-9.66, -9.64, 32.66], [-10.11, -14.6, 32.52], [-8.09, -1.87, 52.75], [-3.96, -1.84, 52.65], [-2.17, -2.69, 52.02], [-6.05, -2.58, 51.97], [-2.2, -4.42, 50.85], [-4.12, -5.75, 50.82], [-7.92, -5.7, 50.72], [-6.01, -14.62, 50.6], [-2.13, -3.14, 48.96], [-6.16, -3.14, 48.91], [-7.85, -1.87, 48.88], [-4.23, -1.93, 48.81], [-6.14, -14.73, 47.13], [-2.1, -4.43, 47.05], [-8.08, -5.69, 47.05], [-0.23, -0.58, 47.03], [-4.09, -1.81, 45.36], [-2.17, -8.2, 45.29], [-2.16, -3.08, 45.19], [-7.93, -1.81, 45.12], [-7.91, -5.7, 43.46], [-0.4, -0.57, 43.43], [-5.93, -14.67, 43.44], [-2.3, -4.49, 43.35], [-8.06, -1.92, 41.68], [-4.02, -1.87, 41.59], [-2.32, -3.13, 41.59], [-5.99, -3.14, 41.57], [-2.17, -4.37, 39.91], [-4.09, -5.64, 39.84], [-7.92, -5.64, 39.74], [-6.01, -14.62, 39.66], [-2.15, -3.14, 38.0], [-6.16, -3.13, 37.98], [-7.85, -1.87, 37.98], [-4.22, -1.93, 37.89], [-6.11, -14.71, 36.23], [-2.09, -4.41, 36.11], [-8.07, -5.67, 36.12], [-7.4, -0.93, 35.97], [-4.01, -1.7, 34.37], [-2.26, -8.12, 34.39], [-2.17, -3.12, 34.2], [-7.99, -1.85, 34.05], [-7.53, -5.74, 32.39], [-7.45, -1.2, 32.07], [-6.2, -14.31, 32.38], [-2.58, -4.72, 32.47], [-4.25, -7.0, 52.75], [-7.8, -6.96, 52.65], [-6.02, -7.81, 52.02], [-2.21, -7.7, 51.97], [-6.04, -9.54, 50.85], [-7.96, -10.87, 50.82], [-4.08, -10.82, 50.72], [-6.01, -4.38, 50.6], [-5.97, -8.26, 48.96], [-2.32, -8.26, 48.91], [-4.01, -6.99, 48.88], [-8.07, -7.05, 48.81], [-6.14, -4.48, 47.13], [-5.94, -9.55, 47.05], [-4.24, -10.81, 47.05], [-4.07, -5.7, 47.03], [-7.93, -6.93, 45.36], [-6.01, -13.32, 45.29], [-6.0, -8.2, 45.19], [-4.09, -6.94, 45.12], [-4.07, -10.82, 43.46], [-4.24, -5.69, 43.43], [-5.93, -4.43, 43.44], [-6.14, -9.61, 43.35], [-4.22, -7.04, 41.68], [-7.86, -6.99, 41.59], [-6.16, -8.25, 41.59], [-2.15, -8.26, 41.57], [-6.01, -9.49, 39.91], [-7.93, -10.76, 39.84], [-4.08, -10.76, 39.74], [-6.01, -4.37, 39.66], [-5.99, -8.26, 38.0], [-2.32, -8.25, 37.98], [-4.01, -6.99, 37.98], [-8.06, -7.05, 37.89], [-6.13, -4.53, 36.29], [-5.98, -9.57, 36.18], [-4.28, -10.81, 36.15], [-3.84, -5.87, 36.03], [-8.0, -6.91, 34.38], [-6.12, -13.28, 34.4], [-6.16, -8.24, 34.32], [-4.25, -7.07, 34.18], [-4.08, -10.46, 32.96], [-4.5, -5.67, 32.59], [-5.96, -4.23, 33.03], [-6.18, -9.69, 32.54]], "relaxed_positions_A": [[-5.76, -9.3, 9.11], [-7.68, -9.63, 10.4], [-7.68, -11.54, 11.75], [-5.76, -11.52, 13.11], [-5.76, -9.6, 14.46], [-7.68, -9.6, 15.82], [-7.68, -11.52, 17.18], [-5.76, -11.52, 18.54], [-5.76, -9.6, 19.9], [-7.68, -9.6, 21.25], [-7.68, -11.52, 22.61], [-5.76, -11.52, 23.97], [-5.76, -9.6, 25.33], [-7.71, -9.64, 26.74], [-7.76, -11.54, 28.2], [-5.77, -11.58, 29.47], [-5.2, -9.6, 30.59], [-5.77, -7.83, 8.88], [-5.76, -9.86, 7.73], [-5.76, -5.46, 9.11], [-7.68, -5.79, 10.4], [-7.68, -7.7, 11.75], [-5.76, -7.68, 13.11], [-5.76, -5.76, 14.46], [-7.68, -5.76, 15.82], [-7.68, -7.68, 17.18], [-5.76, -7.68, 18.54], [-5.76, -5.76, 19.9], [-7.68, -5.76, 21.25], [-7.68, -7.68, 22.61], [-5.76, -7.68, 23.97], [-5.76, -5.76, 25.33], [-7.68, -5.77, 26.73], [-7.78, -7.72, 28.09], [-5.81, -7.71, 29.34], [-5.84, -5.85, 30.73], [-5.77, -3.99, 8.88], [-5.76, -6.02, 7.73], [-5.76, -1.62, 9.11], [-7.68, -1.94, 10.4], [-7.68, -3.86, 11.75], [-5.76, -3.84, 13.11], [-5.76, -1.92, 14.46], [-7.68, -1.92, 15.82], [-7.68, -3.84, 17.18], [-5.76, -3.84, 18.54], [-5.76, -1.92, 19.9], [-7.68, -1.92, 21.25], [-7.68, -3.84, 22.61], [-5.76, -3.84, 23.97], [-5.76, -1.92, 25.33], [-7.67, -1.99, 26.6], [-7.55, -3.8, 28.06], [-5.65, -3.82, 29.5], [-5.51, -1.88, 30.86], [-5.77, -0.15, 8.88], [-5.76, -2.18, 7.73], [-9.6, -9.3, 9.11], [-3.84, -9.63, 10.4], [-3.84, -11.54, 11.75], [-9.6, -11.52, 13.11], [-9.6, -9.6, 14.46], [-3.84, -9.6, 15.82], [-3.84, -11.52, 17.18], [-9.6, -11.52, 18.54], [-9.6, -9.6, 19.9], [-3.84, -9.6, 21.25], [-3.84, -11.52, 22.61], [-9.6, -11.52, 23.97], [-9.6, -9.6, 25.33], [-3.84, -9.6, 26.71], [-3.86, -11.57, 28.05], [-9.72, -11.58, 29.61], [-2.76, -9.56, 30.64], [-9.61, -7.83, 8.88], [-9.6, -9.86, 7.73], [-1.92, -5.46, 9.11], [-3.84, -5.79, 10.4], [-3.84, -7.7, 11.75], [-1.92, -7.68, 13.11], [-1.92, -5.76, 14.46], [-3.84, -5.76, 15.82], [-3.84, -7.68, 17.18], [-1.92, -7.68, 18.54], [-1.92, -5.76, 19.9], [-3.84, -5.76, 21.25], [-3.84, -7.68, 22.61], [-9.6, -7.68, 23.97], [-1.92, -5.76, 25.33], [-3.83, -5.69, 26.68], [-3.87, -7.6, 28.0], [-2.04, -7.6, 29.5], [-1.45, -5.65, 30.78], [-1.93, -3.99, 8.88], [-1.92, -6.02, 7.73], [-1.92, -1.62, 9.11], [-3.84, -1.94, 10.4], [-3.84, -3.86, 11.75], [-1.92, -3.84, 13.11], [-1.92, -1.92, 14.46], [-3.84, -1.92, 15.82], [-3.84, -3.84, 17.18], [-1.92, -3.84, 18.54], [-1.92, -1.92, 19.9], [-3.84, -1.92, 21.25], [-3.84, -3.84, 22.61], [-1.92, -3.84, 23.97], [-1.92, -1.92, 25.33], [-3.84, -1.92, 26.72], [-3.72, -3.82, 28.13], [-1.73, -3.71, 29.47], [-1.81, -1.66, 30.81], [-1.93, -0.15, 8.88], [-1.92, -2.18, 7.73], [-5.76, -13.14, 9.11], [-7.68, -13.47, 10.4], [-3.84, -0.02, 11.75], [-5.76, -15.36, 13.11], [-5.76, -13.44, 14.46], [-7.68, -13.44, 15.82], [-3.84, 0.0, 17.18], [-1.92, 0.0, 18.54], [-5.76, -13.44, 19.9], [-7.68, -13.44, 21.25], [-3.84, 0.0, 22.61], [-1.92, 0.0, 23.97], [-5.76, -13.44, 25.33], [-7.69, -13.39, 26.7], [-7.72, -15.31, 28.01], [-1.87, 0.01, 29.2], [-5.23, -13.58, 30.61], [-5.77, -11.67, 8.88], [-5.76, -13.7, 7.73], [-9.6, -13.14, 9.11], [-3.84, -13.47, 10.4], [-7.68, -0.02, 11.75], [-9.6, -15.36, 13.11], [-9.6, -13.44, 14.46], [-3.84, -13.44, 15.82], [0.0, 0.0, 17.18], [-5.76, 0.0, 18.54], [-9.6, -13.44, 19.9], [-3.84, -13.44, 21.25], [-7.68, 0.0, 22.61], [-5.76, 0.0, 23.97], [-9.6, -13.44, 25.33], [-3.83, -13.45, 26.65], [-7.65, -0.08, 27.87], [-5.82, -0.08, 29.32], [-10.5, -13.63, 30.61], [-9.61, -11.67, 8.88], [-9.6, -13.7, 7.73], [-8.1, -12.12, 52.78], [-3.97, -12.08, 52.68], [-9.87, -12.94, 52.05], [-6.06, -12.83, 52.0], [-9.89, -14.66, 50.88], [-0.29, -0.63, 50.85], [-4.09, -0.58, 50.75], [-9.86, -9.5, 50.63], [-9.82, -13.38, 48.99], [-6.17, -13.39, 48.94], [-7.86, -12.12, 48.91], [-4.24, -12.17, 48.84], [-9.99, -9.61, 47.16], [-9.79, -14.68, 47.08], [-4.25, -0.57, 47.08], [-7.92, -10.83, 47.05], [-4.1, -12.06, 45.39], [-6.02, -3.09, 45.32], [-9.85, -13.33, 45.22], [-7.94, -12.06, 45.15], [-4.08, -0.58, 43.49], [-8.09, -10.81, 43.46], [-9.79, -9.55, 43.47], [-9.99, -14.73, 43.38], [-8.07, -12.17, 41.71], [-4.03, -12.12, 41.62], [-10.01, -13.37, 41.62], [-6.0, -13.39, 41.6], [-9.86, -14.62, 39.94], [-0.26, -0.53, 39.86], [-4.09, -0.53, 39.77], [-9.86, -9.5, 39.69], [-9.84, -13.38, 38.03], [-6.17, -13.37, 38.0], [-7.87, -12.11, 38.01], [-4.23, -12.17, 37.92], [-10.02, -9.6, 36.24], [-9.72, -14.68, 36.19], [-4.17, -0.55, 36.15], [-7.98, -10.78, 36.16], [-4.14, -12.15, 34.55], [-6.0, -2.79, 34.74], [-9.84, -13.33, 34.36], [-8.01, -12.03, 34.29], [-3.71, -0.81, 32.02], [-7.96, -11.21, 32.28], [-9.69, -9.67, 32.67], [-10.1, -14.6, 32.53], [-8.1, -1.88, 52.78], [-3.97, -1.84, 52.68], [-2.19, -2.69, 52.05], [-6.06, -2.59, 52.0], [-2.21, -4.42, 50.88], [-4.13, -5.75, 50.85], [-7.93, -5.7, 50.75], [-6.02, -14.62, 50.63], [-2.14, -3.14, 48.99], [-6.17, -3.15, 48.94], [-7.86, -1.88, 48.91], [-4.24, -1.93, 48.84], [-6.15, -14.73, 47.16], [-2.11, -4.44, 47.08], [-8.09, -5.69, 47.08], [-0.24, -0.59, 47.05], [-4.1, -1.82, 45.39], [-2.18, -8.21, 45.32], [-2.17, -3.09, 45.22], [-7.94, -1.82, 45.15], [-7.92, -5.7, 43.49], [-0.41, -0.57, 43.46], [-5.95, -14.67, 43.47], [-2.31, -4.49, 43.38], [-8.07, -1.93, 41.71], [-4.03, -1.88, 41.62], [-2.33, -3.13, 41.62], [-6.0, -3.15, 41.6], [-2.18, -4.38, 39.94], [-4.1, -5.65, 39.86], [-7.93, -5.65, 39.77], [-6.02, -14.62, 39.69], [-2.16, -3.14, 38.03], [-6.17, -3.13, 38.0], [-7.87, -1.87, 38.01], [-4.23, -1.93, 37.92], [-6.13, -14.72, 36.25], [-2.12, -4.42, 36.13], [-8.1, -5.69, 36.14], [-7.47, -0.89, 36.02], [-4.03, -1.71, 34.37], [-2.24, -8.16, 34.39], [-2.18, -3.14, 34.22], [-8.0, -1.84, 34.09], [-7.5, -5.73, 32.39], [-7.44, -1.21, 32.11], [-6.18, -14.35, 32.4], [-2.57, -4.67, 32.45], [-4.26, -7.0, 52.78], [-7.81, -6.96, 52.68], [-6.03, -7.81, 52.05], [-2.22, -7.71, 52.0], [-6.05, -9.54, 50.88], [-7.97, -10.87, 50.85], [-4.09, -10.82, 50.75], [-6.02, -4.38, 50.63], [-5.98, -8.26, 48.99], [-2.33, -8.27, 48.94], [-4.02, -7.0, 48.91], [-8.08, -7.05, 48.84], [-6.15, -4.49, 47.16], [-5.95, -9.56, 47.08], [-4.25, -10.81, 47.08], [-4.08, -5.71, 47.05], [-7.94, -6.94, 45.39], [-6.02, -13.33, 45.32], [-6.01, -8.21, 45.22], [-4.1, -6.94, 45.15], [-4.08, -10.82, 43.49], [-4.25, -5.69, 43.46], [-5.95, -4.43, 43.47], [-6.15, -9.61, 43.38], [-4.23, -7.05, 41.71], [-7.87, -7.0, 41.62], [-6.17, -8.25, 41.62], [-2.16, -8.27, 41.6], [-6.02, -9.5, 39.94], [-7.94, -10.77, 39.86], [-4.09, -10.77, 39.77], [-6.02, -4.38, 39.69], [-6.0, -8.26, 38.03], [-2.33, -8.25, 38.0], [-4.03, -6.99, 38.01], [-8.07, -7.05, 37.92], [-6.15, -4.52, 36.31], [-6.0, -9.58, 36.19], [-4.29, -10.83, 36.18], [-4.02, -5.75, 36.1], [-8.0, -6.92, 34.39], [-6.12, -13.29, 34.41], [-6.12, -8.22, 34.36], [-4.21, -7.05, 34.25], [-4.12, -10.48, 33.07], [-4.46, -5.69, 32.63], [-5.92, -4.24, 33.03], [-6.17, -9.65, 32.56]], "largest_force_eV_per_A": 0.014}, "run_times": ["structure search with the learned potential PET-MAD and D3 (296 atoms): 900 s on 16 vCPUs (AMD EPYC).", "r²SCAN+rVV10 potentials and edges of a bulk crystal in our DFT code, 2 runs (2 to 12 atoms): 5 to 11 s each on 16 vCPUs (AMD EPYC, Intel Xeon).", "HSE06 band edges of a bulk crystal in our DFT code, 2 runs (2 to 12 atoms): 6 to 19 s each on 16 vCPUs (AMD EPYC, Intel Xeon).", "r²SCAN+rVV10 relaxation of a slab in our DFT code, 3 runs (144 to 296 atoms): 118 to 995 s each on 16 vCPUs (AMD EPYC).", "r²SCAN+rVV10 single point of a slab in our DFT code (296 atoms): 509 s on 60 vCPUs (AMD EPYC).", "r²SCAN+rVV10 single point of a slab in our DFT code, 2 runs (144 to 152 atoms): 83 to 156 s each on 16 vCPUs (AMD EPYC)."]}